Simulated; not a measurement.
{"formula": "Rb5Se3", "space_group": "I4/m", "property": "Bader charges", "method": {"name": "r²SCAN+rVV10, with Bader's analysis of the density", "program": "our DFT code", "known_error": "In our tests on over 100 crystals, our DFT code's and VASP's mean charges of an element differed by 0.01 e in the median, and by about 0.3 e at most, in perchlorates, where our DFT code's match a calculation with all the electrons."}, "notes": ["Sites are numbered by element in the order of the structure's list, and are given only where an element's atoms differ by 0.05 e or more.", "A Bader charge is not an oxidation state: in a salt it's usually smaller, and in an alloy it also counts how the atoms share the space.", "Our own script averages the atoms' charges, and gives any maximum of the density on a bond between two like atoms of a non-metal or metalloid to those atoms."], "caution": "The crystal's structure or ground state is in some doubt; see the notes after the results.", "structure": {"cell": {"a": 13.352, "c": 6.298}, "sites": [["Rb", "4d", 0, 0.5, 0.25], ["Rb", "8h", 0.0877, 0.2148, 0], ["Rb", "8h", 0.2741, 0.4076, 0], ["Se", "4e", 0, 0, 0.3076], ["Se", "8h", 0.1548, 0.6566, 0]], "relaxed_in": "r²SCAN+rVV10", "starting_structure": "a guess, made by putting other elements into another crystal's structure, and relaxing or resizing it with learned potentials"}, "values": {"mean_charges_e": {"Rb": 0.76, "Se": -1.27}, "charges_of_unlike_sites_e": {"Se1": -0.79, "Se2": -1.51}, "mean_basin_volumes_Å3": {"Rb": 28.8, "Se": 45.5}}, "ground_state": {"method": "r²SCAN+rVV10", "program": "our DFT code", "energy_above_hull_meV_per_atom": 0, "magnetic_order": "none"}, "notes_on_the_results": {"notes": ["The remaining notes are on the crystal's structure and ground state.", "At its size, the gap in r²SCAN+rVV10 is typically 20 to 40% too narrow, by our tests, and can be under half the real one."]}, "run_times": {"this_property": ["Our DFT code, r²SCAN+rVV10 single point with Bader charges (16 atoms, 81 k-points): 15 s on 16 vCPUs (Intel Xeon)."]}}